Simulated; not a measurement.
{"subject": "Diffusion of O along the Σ5 (310)[001] symmetric tilt boundary of Ta (bcc)", "series": ["Solutes and the host's own atoms diffusing along the Σ5 (310)[001] symmetric tilt boundary of Ta (bcc), in which the moving element changes", "Diffusion of O along grain boundaries of Ta (bcc), in which the boundary changes", "Diffusion of O along the Σ5 (310)[001] symmetric tilt boundary of metals, in which the host changes"], "method": "Plane-wave PAW r²SCAN, at a cutoff of 540 eV, with no spin–orbit coupling, zero-point energy, tunnelling or entropy. The periodic cell has 152 sites and one defect, 9.9 Å from its images. Its size is fixed, as are the atoms at its second boundary, 13.5 Å away. The perfect crystal's cell has 128 sites, and meshes that are about as dense. A learned potential proposed the defect's forms and the hops between them, some of several atoms at once, within about 4.5 Å of the boundary. An optimiser of ours then relaxed on r²SCAN's forces the forms that might be lowest, and the forms and saddles of the lowest routes, aiming at 0.03 eV/Å, on 4 k-points and with a Gaussian smearing of 0.25 eV. Those runs had no spin. Hops in which atoms pass from site to site in a ring round the cell were left out. Each relaxed hop was traced from end to end, in steps that move no atom by more than about 1 Å, so a short one may have no points but its ends and its top. No frequencies were calculated. Each energy is a single point on 21 k-points, with a search for lower electronic states, extrapolated from a smearing of 0.15 eV. There the program solves a few k-points and interpolates to the rest, and the search's trials take a coarser mesh. The other methods are such single points on r²SCAN's deciding structures, on 21 k-points, scaled to their own volume of Ta: PBEsol (510 eV, lengths × 0.9924) and RPBE (510 eV, lengths × 1.0104). Lengths, charges and moments are r²SCAN's. A route is a chain of hops that carries O on without end, at least partly along the named direction, and its migration barrier is its highest point over that defect's lowest form. Each activation energy counts from the lowest state in its own cell, so where the boundary binds the mover it can have a higher one than the crystal and still carry more. An activation energy adds the cost of forming that defect from the lowest state of O in the same cell, with the host's atoms taken from or given to the perfect crystal. O was made to travel only as an interstitial.", "known_errors": "In random cases without a gap, a second search, twice as hard and on another potential, changed the easiest direction's value by 0.03 eV on average (2% of the mean value), and by over 0.1 eV in 4 of 32, and the other direction's by 0.02 eV on average (1% of the mean value), and by over 0.1 eV in 3 of 32. In tests, mostly of metals' grain boundaries, a new search in a cell of about twice the area changed the easiest direction's value by 0.15 eV on average (8% of the mean value), and by over 0.1 eV in 7 of 12, and the other direction's by 0.13 eV on average (6% of the mean value), and by over 0.1 eV in 3 of 11. One ordered boundary or interface at 0 K isn't a real one, which is more disordered and has many routes.", "lab_check": "This sort missed its lab check, of activation energies in metals. Differences between guests in one metal were off by 0.41 eV, or 148% of their measured size. Differences between metals' self-diffusion were off by 0.50 eV, or 54% of their measured size. Most guests' measurements are of the triple product, which includes segregation, and were compared with the route's top over the guest in the perfect crystal. The median of three of our higher-energy boundaries stood for a polycrystal. Each was taken in its easiest direction, though a real polycrystal needs the harder ones too.", "clean_boundary": {"method": "r²SCAN", "crystal": "bcc", "sigma": 5, "disorientation_deg": 36.87, "energy_J_m2": 1.425, "excess_volume_A": 0.3, "work_of_separation_J_m2": 4.27, "roomiest_hole_radius_A": 2.14, "roomiest_hole_radius_in_the_bulk_A": 1.85, "repeat_in_coincidence_cells": 3, "found_by": "A search of 6,943 trials on interatomic potentials, ranked by the learned PET-MAD, varied the grains' slide, the boundary's number of atoms and its repeat, at the crystal's composition. r²SCAN relaxed the lowest candidates, and this is the lowest of those that ended soundly, or the simplest that ties with it. Another form lies within 3% of its energy.", "parted_faces": "That work of separation is to the faces that its cut leaves. "}, "in_the_perfect_crystal": [{"defect": "O on a site", "searched": {"PET-MAD": {"starts": 5, "forms": 1}, "r²SCAN": {"forms": 1}}, "forms": [{"form": "A", "O": {"neighbours_A": {"Ta": [2.11, 2.17, 2.17, 2.17, 2.17]}, "next_atom_beyond_those_A": 3.71, "Voronoi_volume_A3": 13.7, "from_the_nearest_Ta_site_A": 1.55, "Bader_charge_e": -1.38}, "over_the_lowest_form_eV": {"r²SCAN": 0.0}}], "lowest_form_over_the_lowest_state_of_O_here_eV": {"r²SCAN": 2.17, "PBEsol": 2.11, "RPBE": 1.92}}, {"defect": "O as an interstitial", "searched": {"PET-MAD": {"starts": 18, "forms": 1, "paths": 9}, "r²SCAN": {"forms": 1, "paths": 1}}, "forms": [{"form": "A", "O": {"neighbours_A": {"Ta": [2.02, 2.03, 2.27, 2.27, 2.27, 2.28]}, "next_atom_beyond_those_A": 3.7, "Voronoi_volume_A3": 10.5, "Bader_charge_e": -1.43}, "over_the_lowest_form_eV": {"r²SCAN": 0.0}}], "lowest_form_over_the_lowest_state_of_O_here_eV": {"r²SCAN": 0.0, "PBEsol": 0.0, "RPBE": 0.0}, "main_hops": [{"hop": 1, "between_forms": ["A", "A"], "atoms_that_move_A": [["O", 1.65]], "O_at_the_top": {"neighbours_A": {"Ta": [2.03, 2.03, 2.03, 2.03]}, "next_atom_beyond_those_A": 3.07, "Voronoi_volume_A3": 11.5, "Bader_charge_e": -1.38}, "top_over_its_two_ends_eV": {"r²SCAN": [1.07, 1.07]}, "top_over_the_lowest_form_eV": {"r²SCAN": 1.07}}], "lowest_route_in_any_direction": {"hops_in_a_repeat": 2, "repeat_A": 3.3, "highest_hop": 1, "migration_barrier_eV": {"r²SCAN": 1.07, "PBEsol": 1.04, "RPBE": 0.89}}}], "at_the_boundary": [{"defect": "O on a site", "searched": {"PET-MAD": {"starts": 29, "forms": 12}, "r²SCAN": {"forms": 1}}, "forms": [{"form": "A", "O": {"height_A": 1.5, "neighbours_A": {"Ta": [2.1, 2.11, 2.17, 2.23, 2.25]}, "next_atom_beyond_those_A": 3.55, "Voronoi_volume_A3": 13.0, "from_the_nearest_Ta_site_A": 1.44, "Bader_charge_e": -1.39}, "over_the_lowest_form_eV": {"r²SCAN": 0.0}}], "lowest_form_over_the_lowest_state_of_O_here_eV": {"r²SCAN": 0.84, "PBEsol": 0.64, "RPBE": 0.69}}, {"defect": "O as an interstitial", "searched": {"PET-MAD": {"starts": 150, "forms": 48, "paths": 535}, "r²SCAN": {"forms": 5, "paths": 2, "further_tops_looked_at": 4}}, "forms": [{"form": "A", "O": {"height_A": 4.55, "neighbours_A": {"Ta": [2.1, 2.11, 2.22, 2.23, 2.27, 2.28]}, "next_atom_beyond_those_A": 3.59, "Voronoi_volume_A3": 10.8, "Bader_charge_e": -1.42}, "over_the_lowest_form_eV": {"r²SCAN": 0.0}}, {"form": "B", "O": {"height_A": 0.57, "neighbours_A": {"Ta": [2.05, 2.07, 2.08, 2.25, 2.31]}, "next_atom_beyond_those_A": 3.34, "Voronoi_volume_A3": 12.1, "Bader_charge_e": -1.39}, "over_the_lowest_form_eV": {"r²SCAN": 0.19}}, {"form": "C", "O": {"height_A": 0.05, "neighbours_A": {"Ta": [2.08, 2.08, 2.22, 2.33, 2.39, 2.41]}, "next_atom_beyond_those_A": 3.49, "Voronoi_volume_A3": 11.8, "Bader_charge_e": -1.41}, "over_the_lowest_form_eV": {"r²SCAN": 0.61}}], "lowest_form_over_the_lowest_state_of_O_here_eV": {"r²SCAN": 0.0, "PBEsol": 0.0, "RPBE": 0.0}, "main_hops": [{"hop": 1, "between_forms": ["C", "B"], "atoms_that_move_A": [["O", 2.31]], "O_at_the_top": {"height_A": 0.1, "neighbours_A": {"Ta": [2.1, 2.1, 2.16, 2.17, 2.44]}, "next_atom_beyond_those_A": 3.08, "Voronoi_volume_A3": 12.4, "Bader_charge_e": -1.39}, "top_over_its_two_ends_eV": {"r²SCAN": [0.17, 0.6]}, "top_over_the_lowest_form_eV": {"r²SCAN": 0.78}}, {"hop": 2, "between_forms": ["C", "B"], "atoms_that_move_A": [["O", 1.89]], "O_at_the_top": {"height_A": 0.3, "neighbours_A": {"Ta": [2.04, 2.04, 2.08, 2.12]}, "next_atom_beyond_those_A": 3.0, "Voronoi_volume_A3": 12.7, "Bader_charge_e": -1.38}, "top_over_its_two_ends_eV": {"r²SCAN": [0.65, 1.07]}, "top_over_the_lowest_form_eV": {"r²SCAN": 1.26}}], "lowest_route_along_[001]": {"hops_in_a_repeat": 4, "repeat_A": {"[001]": 1.65, "[1-30]": 5.23}, "highest_hop": 2, "migration_barrier_eV": {"r²SCAN": 1.26, "PBEsol": 1.09, "RPBE": 1.01}}, "lowest_route_along_[1-30]": {"hops_in_a_repeat": 4, "repeat_A": {"[001]": 1.65, "[1-30]": 5.23}, "highest_hop": 2, "migration_barrier_eV": {"r²SCAN": 1.26, "PBEsol": 1.09, "RPBE": 1.01}}}], "result": {"in the perfect crystal": {"carried_in_r²SCAN_by": "O as an interstitial", "activation_energy_eV": {"r²SCAN": 1.07, "PBEsol": 1.04, "RPBE": 0.89}}, "along [001]": {"carried_in_r²SCAN_by": "O as an interstitial", "activation_energy_eV": {"r²SCAN": 1.26, "PBEsol": 1.09, "RPBE": 1.01}}, "along [1-30]": {"carried_in_r²SCAN_by": "O as an interstitial", "activation_energy_eV": {"r²SCAN": 1.26, "PBEsol": 1.09, "RPBE": 1.01}}, "segregation_energy_eV_negative_if_bound": {"r²SCAN": -0.44, "PBEsol": -0.47, "RPBE": -0.44}, "easiest_top_over_the_lowest_state_in_the_perfect_crystal_eV": {"r²SCAN": 0.82, "PBEsol": 0.62, "RPBE": 0.57}, "easiest_direction_less_the_perfect_crystal_eV": {"r²SCAN": 0.19, "PBEsol": 0.06, "RPBE": 0.12}, "agreement": "The methods agree on the sign. In r²SCAN, PBEsol and RPBE the activation energy is higher along the boundary. They span 0.13 eV, or 68% of the largest.", "with_the_segregation_energy_counted": {"about": "That difference plus the segregation energy is the change in the activation energy of the flux of O, while it's dilute and in equilibrium with the perfect crystal. A strongly bound one soon fills its sites, and then gains less.", "easiest_direction_less_the_perfect_crystal_eV": {"r²SCAN": -0.25, "PBEsol": -0.41, "RPBE": -0.32}, "agreement": "The methods agree on the sign. In r²SCAN, PBEsol and RPBE that flux has a lower activation energy along the boundary. They span 0.16 eV, or 39% of the largest."}, "log10_rates": {"about": "The common logarithm of (kT/h) exp(−E/kT), per second, with that activation energy as E. The prefactor is assumed, and entropies and correlation are left out, so it may be off by a few powers of ten.", "at_100_C": {"easiest direction": {"r²SCAN": -4.1, "PBEsol": -1.8, "RPBE": -0.8, "spread": 3.3}, "perfect crystal": {"r²SCAN": -1.6, "PBEsol": -1.2, "RPBE": 0.9, "spread": 2.5}}, "at_400_C": {"easiest direction": {"r²SCAN": 3.7, "PBEsol": 5.0, "RPBE": 5.6, "spread": 1.9}, "perfect crystal": {"r²SCAN": 5.1, "PBEsol": 5.4, "RPBE": 6.5, "spread": 1.4}}}}, "structures": {"of": "O as an interstitial, at the boundary, relaxed in r²SCAN", "cell_A": [[9.9145, 0.0, 0.0], [-3.3048, 10.4508, 0.0], [0.0, 0.0, 27.0863]], "boundary_at_z_A": 13.54, "symbols": "Ta Ta Ta Ta Ta Ta Ta Ta Ta Ta Ta Ta Ta Ta Ta Ta Ta Ta Ta Ta Ta Ta Ta Ta Ta Ta Ta Ta Ta Ta Ta Ta Ta Ta Ta Ta Ta Ta Ta Ta Ta Ta Ta Ta Ta Ta Ta Ta Ta Ta Ta Ta Ta Ta Ta Ta Ta Ta Ta Ta Ta Ta Ta Ta Ta Ta Ta Ta Ta Ta Ta Ta Ta Ta Ta Ta Ta Ta Ta Ta Ta Ta Ta Ta Ta Ta Ta Ta Ta Ta Ta Ta Ta Ta Ta Ta Ta Ta Ta Ta Ta Ta Ta Ta Ta Ta Ta Ta Ta Ta Ta Ta Ta Ta Ta Ta Ta Ta Ta Ta Ta Ta Ta Ta Ta Ta Ta Ta Ta Ta Ta Ta Ta Ta Ta Ta Ta Ta Ta Ta Ta Ta Ta Ta Ta Ta Ta Ta Ta Ta Ta Ta O", "lowest_form_A": [[3.7, 8.57, 0.0], [7.23, 5.45, 0.76], [2.65, 3.88, 0.76], [0.13, 5.2, 1.03], [0.39, 2.35, 1.96], [2.46, 6.86, 2.0], [3.29, 4.25, 25.09], [-0.44, 4.96, 25.13], [0.96, 2.58, 26.05], [1.83, 6.49, 26.32], [6.4, 8.06, 26.33], [4.52, 5.96, 27.08], [2.05, 13.8, 0.0], [5.58, 10.67, 0.76], [1.0, 9.1, 0.76], [-1.52, 10.42, 1.03], [-1.26, 7.58, 1.96], [0.81, 12.08, 2.0], [1.63, 9.47, 25.09], [-2.09, 10.19, 25.13], [-0.7, 7.81, 26.05], [0.17, 11.71, 26.32], [4.75, 13.28, 26.33], [2.87, 11.18, 27.08], [5.47, 7.63, 2.05], [5.13, 4.54, 2.75], [-1.29, 4.45, 3.17], [2.1, 4.34, 3.29], [6.99, 6.5, 4.12], [0.41, 6.51, 4.13], [3.8, 6.54, 4.29], [5.36, 8.64, 5.15], [3.81, 3.35, 5.17], [0.35, 3.36, 5.18], [0.39, 0.21, 6.2], [5.39, 5.49, 6.26], [2.03, 5.44, 6.26], [3.75, 7.58, 7.31], [2.05, 2.25, 7.01], [7.03, 7.56, 7.32], [7.06, 4.48, 8.33], [3.64, 4.44, 8.34], [0.46, 4.38, 8.42], [2.0, 6.53, 9.34], [5.39, 6.54, 9.44], [0.47, 1.36, 9.4], [5.36, 3.57, 10.31], [7.09, 8.63, 10.36], [2.41, 3.34, 11.04], [0.35, 5.43, 11.54], [3.42, 6.15, 11.6], [7.04, 5.51, 11.63], [5.67, 7.98, 12.54], [4.81, 3.91, 12.9], [0.19, 2.46, 12.83], [2.12, 4.54, 13.69], [2.88, 1.89, 13.63], [-0.61, 5.04, 14.34], [3.99, 6.69, 14.34], [6.49, 5.35, 14.59], [6.23, 8.12, 15.54], [4.24, 3.51, 15.63], [1.09, 2.81, 15.63], [1.43, 5.98, 16.36], [7.9, 6.01, 16.74], [4.49, 6.12, 16.87], [-0.4, 3.94, 17.66], [6.2, 3.96, 17.71], [2.79, 3.92, 17.81], [1.23, 1.8, 18.7], [2.83, 7.11, 18.79], [6.21, 7.12, 18.8], [6.18, 10.19, 19.79], [1.23, 4.96, 19.79], [4.56, 5.0, 19.82], [2.85, 2.85, 20.83], [4.55, 8.12, 20.86], [-0.42, 2.88, 20.86], [-0.44, 5.97, 21.86], [2.95, 5.97, 21.86], [6.18, 6.05, 21.96], [4.62, 3.93, 22.81], [1.24, 3.91, 22.96], [6.16, 9.13, 22.99], [1.27, 6.94, 23.78], [-0.46, 1.84, 23.92], [4.3, 7.16, 24.34], [6.3, 5.03, 25.04], [3.82, 12.85, 2.05], [3.48, 9.76, 2.74], [-2.94, 9.66, 3.17], [0.46, 9.54, 3.3], [5.33, 11.72, 4.09], [-1.24, 11.73, 4.11], [2.15, 11.74, 4.27], [3.72, 13.87, 5.14], [2.12, 8.56, 5.24], [-1.26, 8.54, 5.24], [-1.24, 5.48, 6.26], [3.73, 10.72, 6.25], [0.42, 10.64, 6.24], [2.11, 12.83, 7.27], [0.42, 7.54, 7.34], [5.37, 12.78, 7.31], [5.4, 9.71, 8.31], [2.02, 9.7, 8.33], [-1.22, 9.62, 8.39], [0.32, 11.82, 9.21], [3.7, 11.76, 9.45], [-1.2, 6.54, 9.48], [3.72, 8.71, 10.24], [5.4, 13.85, 10.41], [0.62, 8.56, 10.77], [-1.37, 10.71, 11.51], [1.57, 11.5, 11.56], [5.43, 10.73, 11.58], [3.98, 13.01, 12.53], [3.11, 9.27, 12.75], [-1.43, 7.61, 12.78], [0.39, 9.72, 13.53], [1.28, 7.13, 13.55], [-2.31, 10.24, 14.3], [2.26, 11.73, 14.31], [4.81, 10.48, 14.58], [4.5, 13.36, 15.48], [2.44, 8.86, 15.54], [-0.54, 8.05, 15.6], [-0.19, 11.12, 16.31], [6.2, 11.23, 16.74], [2.84, 11.38, 16.87], [-2.05, 9.17, 17.67], [4.52, 9.16, 17.68], [1.15, 9.15, 17.85], [-0.41, 7.03, 18.7], [1.17, 12.34, 18.78], [4.56, 12.33, 18.8], [4.54, 15.43, 19.8], [-0.44, 10.19, 19.8], [2.92, 10.23, 19.82], [1.2, 8.08, 20.83], [2.9, 13.34, 20.86], [-2.07, 8.11, 20.86], [-2.1, 11.2, 21.86], [1.29, 11.2, 21.87], [4.53, 11.28, 21.96], [2.96, 9.16, 22.81], [-0.42, 9.14, 22.97], [4.51, 14.36, 22.99], [-0.38, 12.17, 23.78], [-2.11, 7.07, 23.92], [2.65, 12.38, 24.34], [4.64, 10.25, 25.04], [2.06, 2.93, 8.99]], "top_of_the_easiest_route_A": [[3.7, 8.57, 0.0], [7.23, 5.45, 0.76], [2.65, 3.88, 0.76], [0.13, 5.2, 1.03], [0.39, 2.35, 1.96], [2.46, 6.86, 2.0], [3.29, 4.25, 25.09], [-0.44, 4.96, 25.13], [0.96, 2.58, 26.05], [1.83, 6.49, 26.32], [6.4, 8.06, 26.33], [4.52, 5.96, 27.08], [2.05, 13.8, 0.0], [5.58, 10.67, 0.76], [1.0, 9.1, 0.76], [-1.52, 10.42, 1.03], [-1.26, 7.58, 1.96], [0.81, 12.08, 2.0], [1.63, 9.47, 25.09], [-2.09, 10.19, 25.13], [-0.7, 7.81, 26.05], [0.17, 11.71, 26.32], [4.75, 13.28, 26.33], [2.87, 11.18, 27.08], [5.46, 7.63, 2.05], [5.12, 4.54, 2.74], [-1.29, 4.44, 3.16], [2.1, 4.32, 3.3], [6.98, 6.5, 4.09], [0.4, 6.5, 4.12], [3.78, 6.52, 4.27], [5.35, 8.64, 5.12], [3.76, 3.33, 5.22], [0.38, 3.32, 5.23], [0.4, 0.24, 6.23], [5.36, 5.47, 6.22], [2.02, 5.42, 6.26], [3.72, 7.58, 7.25], [2.04, 2.3, 7.31], [7.0, 7.55, 7.27], [7.02, 4.45, 8.27], [3.63, 4.44, 8.3], [0.4, 4.36, 8.38], [1.94, 6.48, 9.24], [5.31, 6.52, 9.36], [0.42, 1.26, 9.45], [5.3, 3.44, 10.22], [7.03, 8.57, 10.32], [2.24, 3.26, 10.76], [0.24, 5.36, 11.5], [3.24, 6.13, 11.49], [7.02, 5.4, 11.37], [5.49, 7.81, 12.31], [4.77, 3.97, 12.77], [0.2, 2.35, 12.81], [2.06, 4.43, 13.53], [2.93, 1.86, 13.54], [-0.59, 4.94, 14.37], [3.82, 6.48, 14.27], [6.51, 5.27, 14.55], [6.19, 8.17, 15.57], [4.18, 3.59, 15.52], [1.19, 2.82, 15.64], [1.52, 5.88, 16.3], [7.91, 6.01, 16.74], [4.56, 6.19, 16.8], [-0.36, 3.94, 17.67], [6.21, 3.96, 17.67], [2.87, 3.94, 17.83], [1.27, 1.81, 18.71], [2.87, 7.1, 18.77], [6.24, 7.12, 18.79], [6.22, 10.21, 19.81], [1.25, 4.96, 19.79], [4.6, 5.01, 19.82], [2.88, 2.86, 20.83], [4.57, 8.12, 20.86], [-0.39, 2.89, 20.86], [-0.43, 5.97, 21.85], [2.96, 5.98, 21.86], [6.21, 6.05, 21.95], [4.64, 3.94, 22.81], [1.25, 3.92, 22.97], [6.17, 9.14, 22.99], [1.28, 6.94, 23.78], [-0.45, 1.85, 23.92], [4.31, 7.16, 24.34], [6.3, 5.03, 25.04], [3.81, 12.85, 2.05], [3.47, 9.76, 2.74], [-2.94, 9.67, 3.16], [0.44, 9.55, 3.3], [5.33, 11.73, 4.1], [-1.25, 11.73, 4.12], [2.13, 11.75, 4.28], [3.7, 13.86, 5.13], [2.11, 8.56, 5.22], [-1.28, 8.56, 5.23], [-1.26, 5.46, 6.21], [3.71, 10.7, 6.23], [0.36, 10.66, 6.26], [2.06, 12.79, 7.27], [0.37, 7.53, 7.28], [5.35, 12.76, 7.3], [5.37, 9.68, 8.28], [1.97, 9.68, 8.31], [-1.25, 9.61, 8.39], [0.3, 11.7, 9.3], [3.7, 11.72, 9.41], [-1.23, 6.5, 9.39], [3.62, 8.71, 10.22], [5.38, 13.77, 10.33], [0.6, 8.47, 10.8], [-1.4, 10.6, 11.53], [1.71, 11.35, 11.55], [5.33, 10.69, 11.63], [4.03, 13.17, 12.56], [3.08, 9.09, 12.82], [-1.44, 7.57, 12.73], [0.4, 9.68, 13.55], [1.2, 7.05, 13.55], [-2.24, 10.33, 14.39], [2.32, 11.77, 14.28], [4.8, 10.48, 14.59], [4.58, 13.32, 15.54], [2.54, 8.77, 15.58], [-0.43, 8.06, 15.68], [-0.13, 11.14, 16.31], [6.25, 11.25, 16.74], [2.86, 11.37, 16.84], [-2.01, 9.18, 17.68], [4.55, 9.19, 17.7], [1.2, 9.15, 17.85], [-0.39, 7.03, 18.7], [1.21, 12.34, 18.78], [4.59, 12.34, 18.8], [4.56, 15.42, 19.78], [-0.41, 10.19, 19.81], [2.94, 10.24, 19.83], [1.23, 8.08, 20.83], [2.92, 13.35, 20.85], [-2.05, 8.12, 20.86], [-2.08, 11.2, 21.86], [1.31, 11.2, 21.87], [4.55, 11.28, 21.96], [2.98, 9.16, 22.82], [-0.4, 9.14, 22.97], [4.52, 14.36, 22.99], [-0.37, 12.17, 23.78], [-2.1, 7.07, 23.92], [2.65, 12.38, 24.34], [4.65, 10.26, 25.04], [6.7, 7.21, 13.84]]}, "run_times": ["search for forms and paths on the learned potential PET-MAD, 13 runs (128 to 153 atoms): 2 to 1,801 s each on 8 vCPUs (AMD EPYC, Intel Xeon).", "search for forms and paths on the learned potential PET-MAD (153 atoms): 2,442 s on 16 vCPUs (Intel Xeon).", "force constants on the learned potential PET-MAD, from which DFT's optimiser starts, 7 runs (152 to 153 atoms): 40 to 124 s each on 8 vCPUs (AMD EPYC, Intel Xeon).", "r²SCAN relaxations of forms, paths and saddles in the DFT code, 9 runs (152 to 153 atoms): 27 to 208 s each on one H100.", "r²SCAN single point, with a search for lower electronic states, in the DFT code, 11 runs (128 to 153 atoms): 57 to 96 s each on one H100.", "PBEsol stresses of the perfect crystal, for its lattice, in the DFT code (1 atoms): 38 s on 16 vCPUs (Intel Xeon).", "PBEsol single point, with a search for lower electronic states, in the DFT code, 8 runs (128 to 153 atoms): 20 to 57 s each on one H100.", "RPBE stresses of the perfect crystal, for its lattice, in the DFT code (1 atoms): 9 s on 16 vCPUs (Intel Xeon).", "RPBE single point, with a search for lower electronic states, in the DFT code, 8 runs (128 to 153 atoms): 21 to 48 s each on one H100.", "r²SCAN relaxations of forms, paths and saddles in the DFT code, in which at least one calculation stopped for want of memory, 3 runs: 539 to 636 s each on 8 vCPUs (AMD EPYC 9755).", "r²SCAN relaxations of forms, paths and saddles in the DFT code, 3 runs (128 to 129 atoms): 620 to 1,232 s each on 16 vCPUs (Intel Xeon 6975P-C)."]}